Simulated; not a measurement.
{"formula": "PSe2", "space_group": "C2/m", "property": "effective masses", "method": {"name": "r²SCAN+rVV10 without spin–orbit coupling or phonons, as the bare bands' conductivity masses, averaged over each edge's carriers at 300 K", "program": "The DFT code and BoltzTraP2 26.3.1", "known_error": "In our tests against HSE06 with spin–orbit coupling, r²SCAN's mean masses were 8% off for the electrons of 12 semiconductors and 13% off for the holes of nine, which were mostly too light."}, "notes": ["The layers lie in the ab plane.", "A carrier's mass is the harmonic mean over directions.", "The distance to the next band is the least at one k-point, among the states within 0.1 eV of the edge.", "Coordinates of k are in the reciprocal axes of the conventional cell."], "caution": "The crystal's structure or ground state is in some doubt; see the notes after the results.", "structure": {"cell": {"a": 15.196, "b": 3.729, "c": 11.907, "beta": 123.01}, "sites": [["P", "4i", 0.1346, 0, 0.4491], ["P", "4i", 0.178, 0, 0.0494], ["Se", "4i", 0.1757, 0, 0.8572], ["Se", "4i", 0.2959, 0, 0.6433], ["Se", "4i", 0.4072, 0, 0.4336], ["Se", "4i", 0.467, 0, 0.0702]], "relaxed_in": "r²SCAN+rVV10", "starting_structure": "a guess, made by putting other elements into another crystal's structure, and relaxing or resizing it with learned potentials"}, "values": {"electron_mass_mₑ": 0.34, "electron_masses_by_direction_mₑ": {"along b": 0.2, "at 11° from a": 0.33, "at 11° from the normal to the ab plane": 1.2}, "electron_mass_within_layers_mₑ": 0.25, "electron_density_of_states_mass_mₑ": 0.69, "effective_density_of_conduction_states_at_300_K_per_cm3": 1.4e+19, "conduction_bottom_at": "near k = (0.53, 0, −0.42)", "distance_to_the_next_conduction_band_eV": 0.32, "hole_mass_mₑ": 0.25, "hole_masses_by_direction_mₑ": {"along b": 0.12, "along a": 0.26, "normal to the ab plane": 7.9}, "hole_mass_within_layers_mₑ": 0.17, "hole_density_of_states_mass_mₑ": 0.88, "effective_density_of_valence_states_at_300_K_per_cm3": 2.1e+19, "valence_top_at": "near k = (1, 0.21, 0)", "distance_to_the_next_valence_band_eV": 0.08}, "ground_state": {"method": "r²SCAN+rVV10", "program": "dft", "energy_above_hull_meV_per_atom": 117, "magnetic_order": "none"}, "notes_on_the_results": {"notes": ["The remaining notes are on the crystal's structure and ground state.", "At its size, the gap in r²SCAN+rVV10 is typically 20 to 40% too narrow, by our tests, and can be under half the real one."]}, "run_times": {"this_property": ["r²SCAN+rVV10 single point with band energies, 5 runs (12 atoms, 80 k-points): from 9 s (bands at 64 k-points) to 20 s (bands at 320 k-points) on 16 vCPUs (AMD EPYC), summing to 73 s.", "r²SCAN+rVV10 single point with band energies (12 atoms, 80 k-points, bands at 1 k-point): 17 s on 4 vCPUs (AMD EPYC).", "BoltzTraP2, band interpolation and Boltzmann transport (12 atoms, 4 bands, 557 irreducible k-points): 5 s on 4 vCPUs (AMD EPYC).", "Together these used 21 vCPU-minutes."]}}